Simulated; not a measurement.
{"series": "Wet etching by F⁻, with 3 further water molecules: A bond under the dimer of a nine-atom cage cut from Si(100) and capped with H", "what_changes": "the centre's groups", "about": "These values are gathered from the members' own records, and the series may have further members that aren't given here. A pair of members is compared in the methods that have both. The methods disagree on it if two put it in opposite orders, each by more than any stated margin, and it's otherwise too close to tell if one is within that margin. Signs are counted likewise. A percentage is null where the mean size is within the margin. Agreement between methods doesn't show that they're right.", "quantities": [{"quantity": "the free-energy barrier at 25 °C, in kJ/mol, as the largest rise from the separate reactants, their complex or an intermediate", "methods_and_checks": ["Each cluster is a free molecule, whose name gives the bond that breaks after a dash, or as atoms 1 and 2 of its SMILES, and one step's rate isn't a film's etch rate. The functionals' values are def2-TZVPD single points by PySCF 2.15.1, in SMD water unless another continuum is named, on B3LYP-D4's structures, which a learned potential proposed, and with B3LYP-D4's vibrations. Any CCSD(T) is Psi4 1.11's DLPNO, with MP2's correction to the basis limit and ωB97M-V's solvation. The separate reactants are the cluster alone, and the etchant with its waters, each at 1 mol/L but for water, which is pure. Every method's barrier is along the path whose top is the lowest found by ωB97M-V, though it may start from a minimum beside that path, and every method's highest free energy is on that same path, which needn't be the lowest by the other methods. These calculations missed their check against measurements. ωB97M-V's barriers are 13 kJ/mol (17%) off on average for molecules in water, and order 49 of 53 clearly different pairs rightly, but its differences are about as far off as the measured ones are large. Against films' etch rates it's 27 kJ/mol (30%) off for Si, Ge and their compounds, and 44 (54%) too low for metals' oxides. It orders only 24 of 35 clear pairs of films rightly, and wrongly makes nitride faster than silica in dilute HF, and Ge slower than Si in H₂O₂."], "members": [{"member": "SiH–Si under the dimer of a nine-atom cage cut from Si(100) and capped with H", "note": "Direct.", "ωB97M-V": 118.3, "PBE0-D3(BJ)": 122.6, "r²SCAN-D4": 106.0, "LC-ωPBE-D3(BJ)": 138.9, "ωB97M-V in C-PCM": 117.2}, {"member": "Si(OH)–Si under the dimer of a nine-atom cage cut from Si(100) and capped with H", "note": "Associative.", "ωB97M-V": 48.7, "PBE0-D3(BJ)": 56.8, "r²SCAN-D4": 52.8, "LC-ωPBE-D3(BJ)": 75.2, "ωB97M-V in C-PCM": 41.8}, {"member": "SiF–Si under the dimer of a nine-atom cage cut from Si(100) and capped with H", "note": "Associative. Its record lists a doubt.", "ωB97M-V": 62.6, "PBE0-D3(BJ)": 78.4, "r²SCAN-D4": 65.0, "LC-ωPBE-D3(BJ)": 95.9, "ωB97M-V in C-PCM": 57.8}], "agreement": {"margin": 4.0, "all methods": {"on_each_member's_sign": {"agree": 3, "disagree": 0}, "on_each_pair's_order": {"agree": 3, "disagree": 0}}, "PBE0-D3(BJ) against ωB97M-V": {"on_each_member's_sign": {"agree": 3, "disagree": 0}, "on_each_pair's_order": {"agree": 3, "disagree": 0}, "mean_difference": 9.4, "mean_absolute_difference_as_percent_of_the_mean_size": 12.3, "mean_absolute_difference_in_changes_between_members_as_percent_of_their_mean_size": 16.5}, "r²SCAN-D4 against ωB97M-V": {"on_each_member's_sign": {"agree": 3, "disagree": 0}, "on_each_pair's_order": {"agree": 3, "disagree": 0}, "mean_difference": -1.93, "mean_absolute_difference_as_percent_of_the_mean_size": 8.2, "mean_absolute_difference_in_changes_between_members_as_percent_of_their_mean_size": 23.6}, "LC-ωPBE-D3(BJ) against ωB97M-V": {"on_each_member's_sign": {"agree": 3, "disagree": 0}, "on_each_pair's_order": {"agree": 3, "disagree": 0}, "mean_difference": 26.8, "mean_absolute_difference_as_percent_of_the_mean_size": 35.0, "mean_absolute_difference_in_changes_between_members_as_percent_of_their_mean_size": 18.2}, "ωB97M-V in C-PCM against ωB97M-V": {"on_each_member's_sign": {"agree": 3, "disagree": 0}, "on_each_pair's_order": {"agree": 3, "disagree": 0}, "mean_difference": -4.27, "mean_absolute_difference_as_percent_of_the_mean_size": 5.6, "mean_absolute_difference_in_changes_between_members_as_percent_of_their_mean_size": 8.3}}}, {"quantity": "the path's highest free energy above the separate reactants at 25 °C, in kJ/mol", "methods_and_checks": ["Each cluster is a free molecule, whose name gives the bond that breaks after a dash, or as atoms 1 and 2 of its SMILES, and one step's rate isn't a film's etch rate. The functionals' values are def2-TZVPD single points by PySCF 2.15.1, in SMD water unless another continuum is named, on B3LYP-D4's structures, which a learned potential proposed, and with B3LYP-D4's vibrations. Any CCSD(T) is Psi4 1.11's DLPNO, with MP2's correction to the basis limit and ωB97M-V's solvation. The separate reactants are the cluster alone, and the etchant with its waters, each at 1 mol/L but for water, which is pure. Every method's barrier is along the path whose top is the lowest found by ωB97M-V, though it may start from a minimum beside that path, and every method's highest free energy is on that same path, which needn't be the lowest by the other methods. These calculations missed their check against measurements. ωB97M-V's barriers are 13 kJ/mol (17%) off on average for molecules in water, and order 49 of 53 clearly different pairs rightly, but its differences are about as far off as the measured ones are large. Against films' etch rates it's 27 kJ/mol (30%) off for Si, Ge and their compounds, and 44 (54%) too low for metals' oxides. It orders only 24 of 35 clear pairs of films rightly, and wrongly makes nitride faster than silica in dilute HF, and Ge slower than Si in H₂O₂."], "members": [{"member": "SiH–Si under the dimer of a nine-atom cage cut from Si(100) and capped with H", "ωB97M-V": 118.3, "PBE0-D3(BJ)": 122.6, "r²SCAN-D4": 106.0, "LC-ωPBE-D3(BJ)": 138.9, "ωB97M-V in C-PCM": 117.2}, {"member": "Si(OH)–Si under the dimer of a nine-atom cage cut from Si(100) and capped with H", "ωB97M-V": 48.7, "PBE0-D3(BJ)": 56.8, "r²SCAN-D4": 52.8, "LC-ωPBE-D3(BJ)": 75.2, "ωB97M-V in C-PCM": 41.8}, {"member": "SiF–Si under the dimer of a nine-atom cage cut from Si(100) and capped with H", "ωB97M-V": 62.6, "PBE0-D3(BJ)": 78.4, "r²SCAN-D4": 65.0, "LC-ωPBE-D3(BJ)": 95.9, "ωB97M-V in C-PCM": 57.8}], "agreement": {"margin": 4.0, "all methods": {"on_each_member's_sign": {"agree": 3, "disagree": 0}, "on_each_pair's_order": {"agree": 3, "disagree": 0}}, "PBE0-D3(BJ) against ωB97M-V": {"on_each_member's_sign": {"agree": 3, "disagree": 0}, "on_each_pair's_order": {"agree": 3, "disagree": 0}, "mean_difference": 9.4, "mean_absolute_difference_as_percent_of_the_mean_size": 12.3, "mean_absolute_difference_in_changes_between_members_as_percent_of_their_mean_size": 16.5}, "r²SCAN-D4 against ωB97M-V": {"on_each_member's_sign": {"agree": 3, "disagree": 0}, "on_each_pair's_order": {"agree": 3, "disagree": 0}, "mean_difference": -1.93, "mean_absolute_difference_as_percent_of_the_mean_size": 8.2, "mean_absolute_difference_in_changes_between_members_as_percent_of_their_mean_size": 23.6}, "LC-ωPBE-D3(BJ) against ωB97M-V": {"on_each_member's_sign": {"agree": 3, "disagree": 0}, "on_each_pair's_order": {"agree": 3, "disagree": 0}, "mean_difference": 26.8, "mean_absolute_difference_as_percent_of_the_mean_size": 35.0, "mean_absolute_difference_in_changes_between_members_as_percent_of_their_mean_size": 18.2}, "ωB97M-V in C-PCM against ωB97M-V": {"on_each_member's_sign": {"agree": 3, "disagree": 0}, "on_each_pair's_order": {"agree": 3, "disagree": 0}, "mean_difference": -4.27, "mean_absolute_difference_as_percent_of_the_mean_size": 5.6, "mean_absolute_difference_in_changes_between_members_as_percent_of_their_mean_size": 8.3}}}]}